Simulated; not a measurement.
{"formula": "La2PtGa10", "space_group": "I4/mmm", "property": "orbital make-up of the electronic states", "method": {"name": "r²SCAN, with Löwdin's projections of the states", "program": "our DFT code", "known_error": "In our tests on 61 crystals, our DFT code and VASP agreed within 0.05 eV on a centre and 1 point on a share nine times in ten, but another choice of orbitals often changes a share by 10 to 60% of itself, and typically moves a centre by 0.1 eV, or by 0.3 for an early metal's d and 0.7 for a metal's p."}, "notes": ["Our DFT code projects the states on free atoms' orbitals, made orthogonal by Löwdin's method, and our own script averages over energy, so counts and shares are approximate.", "A shell's centre is the mean energy of the middle 80% of its filled states, over all its element's atoms, and its marks are the means around their 10% and 90% points. Its count includes its share of the bonds, so a formally empty shell has one too.", "Energies are from the Fermi level, and states are counted down to −12 eV, or −17 for La 5d, Ga 4s and Ga 4p. A shell may have gaps between its marks, so its centre is a mean and needn't be a level. Weight in a distant band can pull a mark far out, and the centre too.", "Densities of states are of both spins, and are converged to about 5%, except beside narrow peaks and in dips. Those at the Fermi level are averaged over about 0.1 eV, so beside a steep edge they take in its tail.", "The rest of the states lies in shells that aren't named, such as most elements' outer s, or in no orbital, as between the atoms. Most metals' empty p shells aren't projected on, so their neighbours' counts and shares take in part of that weight.", "The d shell of La is wide enough to take in part of the neighbours' states, so its weight in the filled states and at the Fermi level can be too high.", "The f shell of La is empty in the free atom, so its count is mixed in from other states, and its weight in the filled states and at the Fermi level depends much on the projection.", "These states are calculated without spin–orbit coupling, which would split Pt 5d."], "structure": {"cell": {"a": 4.411, "c": 26.149}, "sites": [["La", "4e", 0, 0, 0.1443], ["Pt", "2a", 0, 0, 0], ["Ga", "4d", 0, 0.5, 0.25], ["Ga", "4e", 0, 0, 0.3023], ["Ga", "4e", 0, 0, 0.3955], ["Ga", "8g", 0, 0.5, 0.0512]], "relaxed_in": "r²SCAN", "starting_structure": "a guess, made by putting other elements into another crystal's structure, and relaxing or resizing it with learned potentials"}, "values": {"filled_shells": {"La 5d": {"electrons_per_atom": 2.1, "centre_eV": -2.92, "lower_mark_eV": -7.8, "upper_mark_eV": -0.7}, "La 4f": {"electrons_per_atom": 0.2, "centre_eV": -1.45, "lower_mark_eV": -4.7, "upper_mark_eV": -0.2}, "Pt 5d": {"electrons_per_atom": 8.9, "centre_eV": -4.25, "lower_mark_eV": -6.1, "upper_mark_eV": -2.4}, "Ga 4s": {"electrons_per_atom": 1.0, "centre_eV": -6.97, "lower_mark_eV": -10.2, "upper_mark_eV": -2.5}, "Ga 4p": {"electrons_per_atom": 2.1, "centre_eV": -3.78, "lower_mark_eV": -8.6, "upper_mark_eV": -0.9}}, "states_at_the_fermi_level_per_eV_per_atom": 0.21, "mean_states_per_eV_per_atom_in_ranges_from_the_fermi_level": {"−1.5 to 0 eV": 0.31, "−0.3 to 0 eV": 0.2, "0 to 0.3 eV": 0.21, "0 to 1.5 eV": 0.49}, "shares_at_the_fermi_level_percent": {"Ga 4p": 49, "Ga 4s": 19, "La 5d": 18, "La 4f": 7, "Pt 5d": 3, "the rest": 4}, "states_at_the_fermi_level_per_eV_per_atom_of_its_element": {"La 5d": 0.24, "La 4f": 0.1, "Pt 5d": 0.073, "Ga 4s": 0.052, "Ga 4p": 0.14}}, "ground_state": {"method": "r²SCAN", "program": "our DFT code", "energy_above_hull_meV_per_atom": 0, "magnetic_order": "none"}, "notes_on_the_results": {"notes": ["Within 1.5 eV of the Fermi level the density of states, per eV and atom and averaged over about 0.1 eV, is highest (0.94) at the upper end of that range. Within 1.5 eV of the Fermi level it is lowest (0.19) at −0.05 eV."]}, "run_times": {"this_property": ["Our DFT code, r²SCAN single point with density of states (13 atoms, 8×8×8 k-mesh, 15×15×15 k-mesh for the density of states): 50 s on 16 vCPUs (AMD EPYC)."]}}